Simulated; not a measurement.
{"title": "Ordered monolayers of R–COOH (R = 1H,1H,2H,2H-perfluorodecyl) on bare tetragonal W₂N(001), of the β-Mo₂N type", "method": "Plane-wave PAW DFT in VASP 6.6.1, at 0 K with no vibrations. rev-vdW-DF2 relaxed the structures, and r²SCAN+rVV10, optB88-vdW and BEEF-vdW are single points on those. The three vdW-DFs use VASP's recommended PAW datasets at 500 eV, and r²SCAN+rVV10 harder ones at 600 eV. The single points have real-space projectors, a dipole correction and on a metal a finer mesh of k-points than the relaxations. Smearing is Gaussian, of 0.15 eV on a metal and otherwise 0.03, and energies are extrapolated to none. At each density, rigid molecules with extended chains were packed from random starts, the learned potential PET-MAD-S with D3 relaxed and varied the best of those, and DFT relaxed the lowest few. The free molecule is the lowest of up to four conformers, with its chain extended. A second search on the potential began from the lowest arrangements of the heads and their protons that it had found with ethyl tails.", "known_errors": "This kind of calculation missed our marks against measured monolayers, each of which was compared at its measured density, or else at the one with the lowest energy per molecule. For 33 layers the change of work function was off by 0.5 to 0.6 eV (69 to 87%, by the functional), mostly too negative, which is about as poor as guessing one value. Only 8 of those were measured from a clean face, and there rev-vdW-DF2 was off by 0.4 eV (56%). The tilts of 22 were off by 23° (109%), mostly too large. The thicknesses of 13 were off by 18%, and the densities of 18 by 19%, both mostly too small. The energies are unchecked. A second, harder search of 55 random layers found a packing over 0.1 eV lower for 3 of them, by up to 0.3 eV (16%). It moved their changes of work function, which depend strongly on the packing, by about 0.14 eV (12%) on average, and by up to 1.6 eV. Finer k-points moved 16 layers' energies by at most 0.02 eV (0.3% on average). The layer is a perfect crystal with at most three molecules in its cell, on a flat face. So small a cell can space the heads unevenly, which overstates a layer's crowding. A real layer has disordered chains, domains and pinholes, and may rebuild the face, as thiolates do on Cu, Ag and Au by binding adatoms. The search started from the stated form of the head, with acidic protons free to move, so another form may be lower. No barrier to forming the layer, or to its falling apart, was calculated. The energies leave out the entropy that a gas loses on binding, and any solvent, so they don't by themselves say which density forms. ", "face": {"name": "bare tetragonal W₂N(001), of the β-Mo₂N type", "made": "The slab was cut from the bulk crystal, with 4 atomic layers. The lowest 2 are held at the bulk's places. The best arrangements from annealing with the learned potential PET-MAD-S were at most 0.01 eV lower in DFT. It keeps the lattice constants of r²SCAN+rVV10, and was relaxed again in each layer's own cell.", "caveat": "This ordered crystal is a model of the cubic phase, whose N atoms are disordered.", "known_error": "The values are for the face as it was prepared, unless a doubt says otherwise. "}, "molecule": {"formula": "C₁₁H₅F₁₇O₂", "smiles": "OC(=O)CCC(F)(F)C(F)(F)C(F)(F)C(F)(F)C(F)(F)C(F)(F)C(F)(F)C(F)(F)F", "R": "1H,1H,2H,2H-perfluorodecyl"}, "equation": "R–COOH → RCOO* + ½ H₂", "notation": "* marks what is on the face, and a negative energy is downhill from the clean face and the gas. A tilt is from the face's normal, and the thickness runs from the clean face's highest atom to each molecule's highest, both other than H, and is averaged over the cell's molecules. The change of work function is that of the vacuum level over the face, against that under the slab.", "layers": [{"molecules_per_nm²": 3.64, "area_per_molecule_Å²": 27.5, "molecules_in_the_cell": 2, "k_points": "5×7", "energy_of_the_equation_per_molecule_eV": {"r²SCAN+rVV10": -3.95, "optB88-vdW": -4.08, "BEEF-vdW": -3.36}, "energy_per_area_in_rev-vdW-DF2_eV_per_nm²": -12.7, "work_function_of_the_clean_slab_eV": {"rev-vdW-DF2": 4.23, "r²SCAN+rVV10": 3.92, "optB88-vdW": 4.24, "BEEF-vdW": 4.18}, "tilt_of_each_tail_degrees": [32, 27], "thickness_Å": 14.7, "gauche_bonds_within_the_cell's_tails": 1, "each_molecule's_bonds_to_the_face_Å": ["O–W 2.09, O–W 2.12", "O–W 2.07, O–W 2.17"], "packings_relaxed_with_the_potential": 236, "DFT's_other_packings_above_it_eV_per_molecule": [0.07, 0.1, 0.13]}, {"molecules_per_nm²": 2.73, "area_per_molecule_Å²": 36.6, "molecules_in_the_cell": 1, "k_points": "7×7", "energy_of_the_equation_per_molecule_eV": {"r²SCAN+rVV10": -3.86, "optB88-vdW": -3.97, "BEEF-vdW": -3.25}, "energy_per_area_in_rev-vdW-DF2_eV_per_nm²": -9.3, "work_function_of_the_clean_slab_eV": {"rev-vdW-DF2": 4.25, "r²SCAN+rVV10": 3.91, "optB88-vdW": 4.23, "BEEF-vdW": 4.18}, "tilt_of_each_tail_degrees": [48], "thickness_Å": 11.9, "gauche_bonds_within_the_cell's_tails": 1, "each_molecule's_bonds_to_the_face_Å": ["O–W 2.11, O–W 2.11"], "packings_relaxed_with_the_potential": 229}, {"molecules_per_nm²": 2.18, "area_per_molecule_Å²": 45.8, "molecules_in_the_cell": 2, "k_points": "3×7", "energy_of_the_equation_per_molecule_eV": {"r²SCAN+rVV10": -3.79, "optB88-vdW": -3.85, "BEEF-vdW": -3.17}, "energy_per_area_in_rev-vdW-DF2_eV_per_nm²": -7.3, "work_function_of_the_clean_slab_eV": {"rev-vdW-DF2": 4.24, "r²SCAN+rVV10": 3.92, "optB88-vdW": 4.24, "BEEF-vdW": 4.18}, "tilt_of_each_tail_degrees": [64, 49], "thickness_Å": 10.6, "gauche_bonds_within_the_cell's_tails": 1, "each_molecule's_bonds_to_the_face_Å": ["O–W 2.11, O–W 2.12", "O–W 2.11, O–W 2.12, F–W 2.52"], "packings_relaxed_with_the_potential": 236, "DFT's_other_packings_above_it_eV_per_molecule": [0.02, 0.08, 0.16]}], "between_the_densities": {"molecules_per_nm²_with_the_lowest_energy_per_molecule": {"rev-vdW-DF2": 3.64, "r²SCAN+rVV10": 3.64, "optB88-vdW": 3.64, "BEEF-vdW": 3.64}, "one_density_is_within_0.05_eV_of_the_lowest_in_every_method": true, "note": "An added molecule's energy is a small difference between two layers, which magnifies their errors several times."}, "structure_of_one_layer": {"molecules_per_nm²": 3.64, "cell_Å": [[-3.026, 9.077, 0.0], [-6.051, 0.0, 0.0], [0.0, 0.0, 42.0]], "atoms_Å": ["W -6.05 3.03 1.00 held", "N -1.51 1.51 1.14 held", "W 0.00 0.00 1.29 held", "W -4.54 1.51 2.96 held", "N -3.03 0.00 3.10 held", "W -7.56 7.56 3.25 held", "W -0.02 -0.02 5.16", "N -4.54 7.56 5.07", "W -3.05 6.05 5.38", "W -7.51 7.58 7.01", "N -6.05 6.00 7.24", "W -4.59 7.65 7.17", "W -3.03 -0.00 1.00 held", "N -7.56 7.56 1.14 held", "W -6.05 6.05 1.29 held", "W -4.54 7.56 2.96 held", "N -3.03 6.05 3.10 held", "W -4.54 4.54 3.25 held", "W -6.06 6.03 5.11", "N -1.51 4.55 5.04", "W -6.06 3.04 5.37", "W -4.50 4.56 7.08", "N -3.04 2.94 7.33", "W -1.61 4.52 7.15", "W -3.03 6.05 1.00 held", "N -4.54 4.54 1.14 held", "W -3.03 3.03 1.29 held", "W -1.51 4.54 2.96 held", "N -6.05 3.03 3.10 held", "W -1.51 1.51 3.25 held", "W -3.02 3.05 5.15", "N -4.54 1.52 5.10", "W -3.02 0.01 5.36", "W -1.50 1.53 7.00", "N -0.01 0.00 7.38", "W -4.60 1.51 7.11", "O -7.30 7.66 9.08", "C -6.21 7.67 9.75", "O -5.03 7.73 9.24", "C -6.34 7.55 11.24", "C -7.65 8.07 11.84", "C -7.67 9.56 12.05", "F -7.77 10.22 10.83", "F -6.50 10.02 12.63", "C -8.85 10.10 12.93", "F -8.95 11.45 12.73", "F -10.00 9.52 12.46", "C -8.75 9.84 14.48", "F -8.52 8.50 14.67", "F -7.69 10.53 14.98", "C -10.03 10.23 15.29", "F -10.43 11.48 14.92", "F -11.02 9.34 14.99", "C -9.82 10.22 16.86", "F -9.28 9.02 17.21", "F -8.94 11.21 17.18", "C -11.13 10.45 17.69", "F -11.70 11.63 17.29", "F -12.01 9.43 17.43", "C -10.92 10.51 19.24", "F -10.36 9.34 19.66", "F -10.07 11.54 19.54", "C -12.22 10.74 20.08", "F -12.79 11.93 19.78", "F -11.88 10.74 21.39", "F -13.12 9.76 19.86", "H -5.46 7.98 11.73", "H -6.31 6.46 11.43", "H -7.80 7.58 12.82", "H -8.50 7.82 11.19", "O -7.92 4.65 9.20", "C -9.06 4.59 9.79", "O -10.20 4.64 9.21", "C -8.99 4.39 11.29", "C -10.11 5.09 12.05", "C -9.89 4.98 13.54", "F -8.76 5.70 13.92", "F -9.67 3.68 13.90", "C -11.09 5.53 14.38", "F -11.30 6.84 13.99", "F -12.20 4.81 14.04", "C -10.91 5.51 15.94", "F -10.45 4.28 16.30", "F -9.97 6.44 16.27", "C -12.23 5.79 16.74", "F -12.77 6.97 16.29", "F -13.11 4.78 16.49", "C -12.03 5.89 18.30", "F -11.44 4.73 18.72", "F -11.19 6.93 18.57", "C -13.35 6.10 19.12", "F -13.90 7.29 18.75", "F -14.23 5.10 18.82", "C -13.15 6.10 20.68", "F -12.70 4.88 21.07", "F -12.23 7.05 21.02", "C -14.45 6.41 21.50", "F -14.89 7.66 21.27", "F -14.15 6.29 22.82", "F -15.43 5.53 21.20", "H -8.00 4.73 11.62", "H -9.02 3.30 11.47", "H -11.08 4.63 11.79", "H -10.15 6.15 11.78"]}, "run_times": ["rev-vdW-DF2 relaxation of a molecule in VASP, with the learned potential PET-MAD-S choosing the steps, 2 runs (35 atoms): 858 to 1,319 s each on 32 vCPUs (AMD EPYC).", "single points of a molecule in VASP, in rev-vdW-DF2, optB88-vdW, BEEF-vdW (35 atoms): 770 s on 32 vCPUs (Intel Xeon).", "single points of a molecule in VASP, in r²SCAN+rVV10 (35 atoms): 726 s on 32 vCPUs (AMD EPYC).", "rev-vdW-DF2 relaxation of a molecule in VASP, with the learned potential PET-MAD-S choosing the steps (2 atoms): 160 s on 8 vCPUs (AMD EPYC).", "single points of a molecule in VASP, in rev-vdW-DF2, optB88-vdW, BEEF-vdW (2 atoms): 206 s on 8 vCPUs (AMD EPYC).", "single points of a molecule in VASP, in r²SCAN+rVV10 (2 atoms): 183 s on 8 vCPUs (AMD EPYC).", "search over packings with the learned potential PET-MAD-S and D3, 12 runs (56 to 128 atoms): 646 to 2,234 s each on 32 vCPUs (AMD EPYC, Intel Xeon).", "rev-vdW-DF2 relaxation in VASP, with the learned potential PET-MAD-S choosing the steps, 12 runs (58 to 128 atoms): 4,343 to 29,288 s each on 32 vCPUs (AMD EPYC, Intel Xeon).", "rev-vdW-DF2 relaxation in VASP, with the learned potential PET-MAD-S choosing the steps, 4 runs (24 to 36 atoms): 1,312 to 3,019 s each on 16 vCPUs (AMD EPYC).", "single points in VASP, in rev-vdW-DF2, optB88-vdW, BEEF-vdW, 6 runs (58 to 128 atoms): 3,534 to 11,504 s each on 32 vCPUs (AMD EPYC, Intel Xeon).", "single points in VASP, in r²SCAN+rVV10, 5 runs (24 to 104 atoms): 3,627 to 13,203 s each on 32 vCPUs (AMD EPYC).", "single points in VASP, in rev-vdW-DF2, with spin, 3 runs (58 to 128 atoms): 1,325 to 3,998 s each on 32 vCPUs (AMD EPYC).", "single points in VASP, in rev-vdW-DF2, optB88-vdW, BEEF-vdW, 2 runs (24 to 36 atoms): 2,983 to 4,034 s each on 16 vCPUs (AMD EPYC, Intel Xeon).", "search over packings with the learned potential PET-MAD-S and D3, 6 runs (34 to 58 atoms): 456 to 944 s each on 16 vCPUs (AMD EPYC, Intel Xeon).", "single points in VASP, with no result as it ran out of memory: 3,138 s on 32 vCPUs (AMD EPYC).", "single points in VASP, in r²SCAN+rVV10 (128 atoms): 11,143 s on 60 vCPUs (AMD EPYC)."]}